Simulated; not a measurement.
{"film": "amorphous InGaZnO₄", "defect": "an oxygen vacancy", "series": "Oxygen vacancies in amorphous InGaZnO₄, from site to site", "method": "Plane-wave PAW DFT in our DFT code, at the one k-point (¼, ¼, ¼) and at the film's own fixed lattice. r²SCAN found the structures, with the middle of a smooth cutoff at 330 eV in the searches and then at 540 eV. HSE06, DD-PBE0 and HISS are single points at those structures, at 510 eV. DD-PBE0 has 1/ε∞ = 0.276 of exact exchange, by the film's calculated ε∞, and HISS is a double range-separated hybrid. An even number of electrons was relaxed without spin, and then tested for a lower magnetic state in r²SCAN, but in the hybrids only at saddles with a narrow gap. \"HSE06, relaxed\" is no single point, but has each structure converged again in HSE06. At each charge DFT relaxed starting structures about the site, and for a full shell that stayed there a learned potential proposed more. The lowest form at the site was taken, which needn't be the lowest in the cell. Where hops were searched, it then settled, step by step, into any lower minimum that it reaches with its electrons kept, either over less than 0.2 eV or, if that minimum is no hop away, by a way no higher than its lowest hop. Values are for the settled form unless they say otherwise. A vacancy lies at that O site of the perfect film which is left over when all O are matched to those by the least movement, so it can move while trapped electrons stay on some of the same metals. An ionised one often settles at another site, and its main level then includes that move. Annealing, which wasn't done, would let an ionised one find lower sites and the glass close up further about it, and so raise its levels. A hop moves an O or H by over 1.5 Å to another site, or changes what an H is bonded to. It keeps any trapped electrons at every minimum and saddle on its way, and in r²SCAN has a barrier back of at least 0.15 eV. Its barrier is r²SCAN's highest saddle over the start, with no zero-point energy or correction for images. Where it has several, those within 0.1 eV of that one were tested too, and some lower ones, as where its prefactor is large. Its rate adds the waiting time over any of them that lengthens the wait by a quarter or more in some method. An untested one may still be the slowest. A rate is along that one way, and counts no time in any minimum but the start. A hop's end may fall further. A single hop may be undone, so these aren't the activation energies of diffusion. Climbing-image nudged elastic bands (NEBs) ran towards the likeliest neighbouring minima. A saddle was sought at each hump, and any that converged was relaxed down both sides, until saddles, or NEBs with no hump, joined the two ends, or a few rounds had run. The lowest hops found are given, with each sort of end in turn. Rates are from harmonic transition-state theory with quantum modes and no thermal expansion, times Skodje and Truhlar's tunnelling factor for a parabolic barrier. A prefactor is one saddle's rate divided by exp(−barrier/kT), so it includes the zero-point energy, which the barrier leaves out. Every method's rate has r²SCAN's prefactor, in which any other mode within 15 cm⁻¹ of zero counts as 15. The modes are the whole cell's, at the lower cutoff. Structures and charges are r²SCAN's. In, Ga and Zn count as bonded to O within 2.65, 2.35 and 2.5 Å, and to H within 2.45, 2.2 and 2.25. A bond to O is broken or made if it passes that by 0.15 Å on both sides. Coordinates are in Å from the O, the vacant site, the H or the middle of two H.", "film's_making": "The film is modelled by 8 cubic, periodic and stoichiometric cells of 168 atoms, with no surface and no hydrogen of their own. A learned potential cooled each from a melt, at 10 K/ps from 1,900 to 700 K, at no pressure. r²SCAN relaxed the cells to zero pressure, though a cube keeps a shear stress of about 1 GPa, and aged them: it put a vacancy (neutral, and +2) or a proton at each O, or a hydride beside each metal atom, relaxed, undid that and relaxed again, and kept any form that was over 0.04 eV lower with no O–O or metal–metal bond. A wider search can still find lower ones. A sputtered or ALD film isn't made so, and its structure may differ.", "known_errors": "At 34 sites r²SCAN's search was repeated with twice the effort and another seed. Of their 50 lowest barriers, 37 stayed within 0.05 eV. The rest moved by a median of 24%, and three several-fold, mostly as the defect began in another form. At the full cutoff and with opposite finite differences, 12 hops' r²SCAN prefactors moved by 0.08 of a decade (root mean square; 20%), but the harmonic approximation itself wasn't tested. Converged again in cells eight times as large, in r²SCAN at the lower cutoff, 61 barriers moved by 0.10 eV (root mean square; 12% of their mean), and most where the defect rearranges the film widely. Nine more had saddles whose filled level lay over r²SCAN's conduction edge or within 0.3 eV of it, and at least four of those ionised. Even with their electrons kept at the defect, the nine fell by 25% on average (17% in HSE06 at those structures), and two by over 75%. At the same structures, 31 r²SCAN barriers differed in VASP by 0.05 eV (root mean square; 6%). Against the RPA at the same structures, 36 barriers of defects with H were on average 12% lower in r²SCAN, and 7 to 8% in HSE06 and DD-PBE0, while HISS's scattered by 12%. For 24 of bare vacancies, the root mean square difference was 5% in HSE06 and DD-PBE0, 10% in r²SCAN and 14% in HISS. ", "lab_check": "We found no measured barrier or rate that is known to be this defect's, so these values are unchecked. Models of films' anneals and transistors' drift that were built on like calculations have missed their tests against measurements.", "cell": {"atoms": "In24 Ga24 Zn24 O96", "side_Å": 12.75, "film's_density_g/cm³": 5.84}, "site": "cell 6, site 131 (InGaZn2), an O that was chosen at random, apart from its cell's others", "charges": [{"charge": "+2", "start": {"vacant_O_site_in_the_perfect_film": {"its_metals_(and_how_many_O_each_has)": "Ga at 1.86 Å (5 O), Zn at 1.97 Å (4 O), Zn at 2.14 Å (5 O), In at 2.20 Å (5 O)", "Bader_charge_e": -1.31, "electron's_potential_energy_over_the_mean_at_O_eV": -0.03}}, "search": "13 relaxations at neighbouring places, 17 NEBs and 19 saddles", "hops": [{"hop": "the vacancy moves", "saddles_on_the_way": 3, "at_the_highest": "a rearrangement on the way", "film's_change": {"furthest_move": "O by 2.26 Å", "move_over_0.5_Å": "1 O, 2 Zn and 1 In", "bonds_broken": "2 In–O and 2 Zn–O", "bonds_made": "1 Ga–O and 2 Zn–O"}, "saddle": {"its_unstable_mode_moves_most": "O", "moving_O's_metals": "In at 2.08 Å (5 O), In at 2.23 Å (6 O), Ga at 2.28 Å (5 O)", "atoms_within_3.5_Å_of_the_moving_O_xyz": "O 0.00 0.00 0.00; In 1.28 -0.46 1.57; In 0.66 0.90 -1.94; Ga -0.90 2.09 0.17; O -1.50 1.37 -1.49; Zn -0.05 -2.49 -0.51; Ga -2.42 -0.20 -1.32; O 0.68 2.75 -0.46; O -1.91 -1.95 -1.17; O 2.61 0.99 -1.15; O 0.25 -2.63 1.47; O 2.26 1.40 1.57; O -1.02 2.66 1.86; O 0.12 -0.36 3.38", "imaginary_wavenumber_cm⁻¹": 141}, "end": {"metals_about_the_emptied_site": "In2Zn"}, "end_over_the_start_eV": {"r²SCAN": -0.21, "HSE06": -0.21, "DD-PBE0": -0.18, "HISS": -0.06, "HSE06, relaxed": -0.23}, "barrier_eV": {"r²SCAN": 0.49, "HSE06": 0.55, "DD-PBE0": 0.58, "HISS": 0.73, "HSE06, relaxed": 0.54}, "barrier's_range_across_methods": {"eV": 0.24, "percent_of_their_mean": 42}, "zero-point_change_eV": -0.05, "other_saddles_that_slow_it": [{"over_r²SCAN's_highest_eV": {"r²SCAN": -0.03, "HSE06": -0.04, "DD-PBE0": -0.04, "HISS": -0.04}, "imaginary_wavenumber_cm⁻¹": 74, "zero-point_change_eV": -0.05, "prefactor_THz": {"100 °C": 24.0, "250 °C": 20.0, "400 °C": 18.0}}], "rates": {"100 °C": {"prefactor_THz": 44.0, "log10_of_the_rate_per_second": {"r²SCAN": 6.8, "HSE06": 6.1, "DD-PBE0": 5.7, "HISS": 3.6, "HSE06, relaxed": 6.2}, "range_in_decades": 3.2}, "250 °C": {"prefactor_THz": 36.0, "log10_of_the_rate_per_second": {"r²SCAN": 8.5, "HSE06": 8.1, "DD-PBE0": 7.8, "HISS": 6.3, "HSE06, relaxed": 8.1}, "range_in_decades": 2.3}, "400 °C": {"prefactor_THz": 33.0, "log10_of_the_rate_per_second": {"r²SCAN": 9.5, "HSE06": 9.2, "DD-PBE0": 8.9, "HISS": 7.8, "HSE06, relaxed": 9.2}, "range_in_decades": 1.8}}, "notes": ["Its rates count the other saddle given too, while the barrier and the prefactor beside them are those of r²SCAN's highest alone. A height over it is from single points at both saddles, as the search left them, with spin tested only at a narrow gap. Relaxed HSE06 takes HSE06's."]}, {"hop": "the vacancy moves", "saddles_on_the_way": 2, "film's_change": {"furthest_move": "O by 1.53 Å", "move_over_0.5_Å": "2 O and 3 Zn", "bonds_broken": "1 Ga–O and 2 Zn–O", "bonds_made": "2 Zn–O"}, "saddle": {"its_unstable_mode_moves_most": "O", "moving_O's_metals": "Ga at 1.75 Å (4 O), Zn at 1.86 Å (4 O)", "atoms_within_3.5_Å_of_the_moving_O_xyz": "O 0.00 0.00 0.00; Ga 0.57 0.15 -1.64; Zn 0.19 -0.29 1.83; O -0.90 1.32 -2.10; O -1.48 -1.24 1.87; Zn -1.71 -2.08 0.16; Zn 0.49 2.45 1.09; Zn -2.43 -0.07 -1.90; O -0.34 1.63 2.64; O 2.25 0.64 -2.08; O 1.92 0.03 2.59; O 0.27 -1.02 -3.07; O -3.31 0.30 -0.29; O -2.13 -2.03 -1.69", "imaginary_wavenumber_cm⁻¹": 195}, "end": {"metals_about_the_emptied_site": "Ga2Zn2"}, "end_over_the_start_eV": {"r²SCAN": -0.12, "HSE06": -0.09, "DD-PBE0": -0.08, "HISS": -0.02, "HSE06, relaxed": -0.1}, "barrier_eV": {"r²SCAN": 0.56, "HSE06": 0.59, "DD-PBE0": 0.59, "HISS": 0.64, "HSE06, relaxed": 0.58}, "barrier's_range_across_methods": {"eV": 0.08, "percent_of_their_mean": 14}, "zero-point_change_eV": -0.02, "rates": {"100 °C": {"prefactor_THz": 16.0, "log10_of_the_rate_per_second": {"r²SCAN": 5.7, "HSE06": 5.3, "DD-PBE0": 5.2, "HISS": 4.5, "HSE06, relaxed": 5.3}, "range_in_decades": 1.1}, "250 °C": {"prefactor_THz": 15.0, "log10_of_the_rate_per_second": {"r²SCAN": 7.8, "HSE06": 7.5, "DD-PBE0": 7.4, "HISS": 7.0, "HSE06, relaxed": 7.6}, "range_in_decades": 0.8}, "400 °C": {"prefactor_THz": 15.0, "log10_of_the_rate_per_second": {"r²SCAN": 9.0, "HSE06": 8.8, "DD-PBE0": 8.7, "HISS": 8.4, "HSE06, relaxed": 8.8}, "range_in_decades": 0.6}}}, {"hop": "the vacancy moves", "saddles_on_the_way": 2, "film's_change": {"furthest_move": "O by 2.42 Å", "move_over_0.5_Å": "4 O, 2 In and 1 Zn", "bonds_broken": "2 In–O, 1 Ga–O and 3 Zn–O", "bonds_made": "3 In–O, 1 Ga–O and 1 Zn–O"}, "saddle": {"its_unstable_mode_moves_most": "O", "moving_O's_metals": "Zn at 1.90 Å (4 O), Zn at 1.99 Å (4 O), In at 2.19 Å (5 O)", "atoms_within_3.5_Å_of_the_moving_O_xyz": "O 0.00 0.00 0.00; Zn -1.87 -0.23 0.24; Zn 0.13 1.33 1.48; In 2.07 -0.45 -0.53; O 1.30 -2.48 -0.06; O 1.53 0.27 2.36; Ga 0.10 2.51 -1.32; O -1.80 1.12 1.90; O 0.11 2.92 0.43; In 0.83 -1.97 2.05; O -2.69 0.29 -1.54; O -0.23 1.35 -2.80; O 1.73 -0.74 -2.54; Ga -1.40 -0.04 -2.86; O 2.84 1.43 -0.15", "imaginary_wavenumber_cm⁻¹": 135}, "end": {"metals_about_the_emptied_site": "InGaZn2"}, "end_over_the_start_eV": {"r²SCAN": 0.56, "HSE06": 0.62, "DD-PBE0": 0.65, "HISS": 0.73, "HSE06, relaxed": 0.61}, "barrier_eV": {"r²SCAN": 0.95, "HSE06": 1.06, "DD-PBE0": 1.09, "HISS": 1.21, "HSE06, relaxed": 1.06}, "barrier's_range_across_methods": {"eV": 0.26, "percent_of_their_mean": 25}, "zero-point_change_eV": -0.06, "rates": {"100 °C": {"prefactor_THz": 110.0, "log10_of_the_rate_per_second": {"r²SCAN": 1.2, "HSE06": -0.2, "DD-PBE0": -0.7, "HISS": -2.3, "HSE06, relaxed": -0.2}, "range_in_decades": 3.6}, "250 °C": {"prefactor_THz": 90.0, "log10_of_the_rate_per_second": {"r²SCAN": 4.8, "HSE06": 3.8, "DD-PBE0": 3.4, "HISS": 2.3, "HSE06, relaxed": 3.8}, "range_in_decades": 2.5}, "400 °C": {"prefactor_THz": 83.0, "log10_of_the_rate_per_second": {"r²SCAN": 6.8, "HSE06": 6.0, "DD-PBE0": 5.7, "HISS": 4.8, "HSE06, relaxed": 6.0}, "range_in_decades": 2.0}}}]}, {"charge": "0", "start": {"vacant_O_site_in_the_perfect_film": {"its_metals_(and_how_many_O_each_has)": "Ga at 1.86 Å (5 O), Zn at 1.97 Å (4 O), Zn at 2.14 Å (5 O), In at 2.20 Å (5 O)", "Bader_charge_e": -1.31, "electron's_potential_energy_over_the_mean_at_O_eV": -0.03}, "trapped_electrons": {"of_the_highest_filled_level": "Ga with 3 O has 23% (and gains 0.74 e), Zn with 3 O has 21% (and gains 0.47 e)", "closest_of_those_metals": "Ga–Zn at 2.38 Å, against 2.93 in the perfect film"}}, "search": "14 relaxations at neighbouring places, 20 NEBs and 23 saddles", "ionising": "It can give electrons to the conduction band. In r²SCAN the lowest such way found has its top 0.37 eV over the start. That is only an upper bound, and has no rate, since the band lies well over its true edge at this k-point.", "hops": "None with a converged saddle and its electrons trapped all the way was found within about 3.5 eV, which doesn't show that there is none.", "notes": ["Its first way out only rearranged the O about it, while its electrons stayed on the same two metals. The search went on past such minima, and counted them as its own site."]}], "note_on_the_runs": "A run of rough relaxations has up to four, with the time of all and the steps of the longest.", "run_times": ["rough r²SCAN relaxations of a search, in our DFT code, 8 runs (167 atoms): 92 to 443 s each on 8 vCPUs (AMD EPYC).", "rough r²SCAN bands, with their saddles and descents, in our DFT code, 36 runs (167 atoms): 140 to 1,810 s each on 8 vCPUs (AMD EPYC, Intel Xeon).", "r²SCAN saddle search and single point, in our DFT code, 4 runs (167 atoms): 255 to 263 s each on 8 vCPUs (AMD EPYC).", "single points in HSE06, DD-PBE0, HISS, with the search for lower states, in our DFT code, 5 runs (167 atoms): 36 to 43 s each on one H200.", "HSE06 saddle search and single point, in our DFT code, 3 runs (167 atoms): 26 to 30 s each on one H200.", "r²SCAN relaxation and single point, in our DFT code, 3 runs (167 atoms): 203 to 260 s each on 8 vCPUs (AMD EPYC).", "HSE06 relaxation and single point, in our DFT code, 2 runs (167 atoms): 22 to 23 s each on one H200.", "the whole cell's rough r²SCAN force constants, by finite differences, in our DFT code, 3 runs (167 atoms): 150 to 183 s each on one H200.", "the whole cell's rough r²SCAN force constants, by finite differences, in our DFT code, 2 runs (167 atoms): 165 to 178 s each on one H100.", "single points in HSE06, DD-PBE0, HISS, with the search for lower states, in our DFT code (167 atoms): 43 s on one H100.", "HSE06 relaxation and single point, in our DFT code (167 atoms): 21 s on one H100.", "rough r²SCAN bands, with their saddles and descents, in our DFT code (167 atoms): 21 s on one H100.", "single points in r²SCAN, HSE06, DD-PBE0, HISS, with the search for lower states, in our DFT code, 2 runs (167 atoms): 43 to 49 s each on one H100."]}